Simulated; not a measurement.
{"series": "added HCl (1 for each (1×1) cell), on bare (0001) faces of the class: oxide", "what_changes": "the material, and with it the slab's cell and thickness", "about": "These values are gathered from the members' own records, and the series may have further members that aren't given here. A pair of members is compared in the methods that have both. The methods disagree on it if two put it in opposite orders, each by more than any stated margin, and it's otherwise too close to tell if one is within that margin. Signs are counted likewise. A percentage is null where the mean size is within the margin. Agreement between methods doesn't show that they're right.", "quantities": [{"quantity": "the mean energy of HCl(g) → HCl(surface, split or whole), in eV", "methods_and_checks": ["r²SCAN+rVV10, on the lowest structures that a search on learned potentials and DFT's relaxations found. A mean or a change counts from the starting surface. RPBE, rev-vdW-DF2 and HSE06 are single points on the r²SCAN+rVV10 structures and lattice, and of those only rev-vdW-DF2 has dispersion. The cell keeps the untreated lattice, so a modified layer can be strained. Energies have no zero-point, thermal or spin–orbit terms, and none is a barrier. These values haven't been checked against measurements."], "members": [{"member": "bare hexagonal La₂O₃(0001), at 7.5 per nm²", "note": "Back bonds broken in the cell: 28. Added atoms that lie beneath a neighbour, other than H on N, O or a halogen: 3. Atoms other than H, N, O, S and halogens that lie over 1.2 Å from the starting places that they best match: 9 La (up to 3.0 Å; 4 lifted by over 1.5 Å, and at most 2.2). With so many moved, another matching of the atoms could give far fewer broken and new bonds. Still whole: 0 of the 9 HCl. New bonds among the surface's own atoms: 7 La–O.", "r²SCAN+rVV10": -2.25, "RPBE": -1.64, "rev-vdW-DF2": -2.01, "HSE06": -2.11}, {"member": "bare α-Al₂O₃(0001), at 5.1 per nm²", "note": "The added atoms lie on the surface, and break none of its back bonds. Still whole: 0 of the 7 HCl.", "r²SCAN+rVV10": -2.09, "RPBE": -1.59, "rev-vdW-DF2": -1.93, "HSE06": -1.83}], "agreement": {"margin": 0.03, "all methods": {"on_each_member's_sign": {"agree": 2, "disagree": 0}, "on_each_pair's_order": {"agree": 1, "disagree": 0}}, "RPBE against r²SCAN+rVV10": {"on_each_member's_sign": {"agree": 2, "disagree": 0}, "on_each_pair's_order": {"agree": 1, "disagree": 0}, "mean_difference": 0.555, "mean_absolute_difference_as_percent_of_the_mean_size": 25.6, "mean_absolute_difference_in_changes_between_members_as_percent_of_their_mean_size": 68.8}, "rev-vdW-DF2 against r²SCAN+rVV10": {"on_each_member's_sign": {"agree": 2, "disagree": 0}, "on_each_pair's_order": {"agree": 1, "disagree": 0}, "mean_difference": 0.2, "mean_absolute_difference_as_percent_of_the_mean_size": 9.2, "mean_absolute_difference_in_changes_between_members_as_percent_of_their_mean_size": 50.0}, "HSE06 against r²SCAN+rVV10": {"on_each_member's_sign": {"agree": 2, "disagree": 0}, "on_each_pair's_order": {"agree": 1, "disagree": 0}, "mean_difference": 0.2, "mean_absolute_difference_as_percent_of_the_mean_size": 9.2, "mean_absolute_difference_in_changes_between_members_as_percent_of_their_mean_size": 75.0}}}, {"quantity": "the rise of the vacuum level over the slab's inside, in eV", "methods_and_checks": [{"for": ["bare hexagonal La₂O₃(0001), at 7.5 per nm²"], "about": "r²SCAN+rVV10, on the lowest structures that a search on learned potentials and DFT's relaxations found. A mean or a change counts from the starting surface. RPBE, rev-vdW-DF2 and HSE06 are single points on the r²SCAN+rVV10 structures and lattice, and of those only rev-vdW-DF2 has dispersion. The cell keeps the untreated lattice, so a modified layer can be strained. Energies have no zero-point, thermal or spin–orbit terms, and none is a barrier. These values haven't been checked against measurements. A rebuilt layer's shift of levels depends on the structure that its search ended in, which all the methods share. In 76 such layers a second search moved it by a mean 22% (0.24 eV) in r²SCAN+rVV10, and by up to 2 eV, with a change of sign. It moved 78 plain overlayers' shifts by a mean 4%, and seven of those by 0.05 to 0.5 eV."}, {"for": ["bare α-Al₂O₃(0001), at 5.1 per nm²"], "about": "r²SCAN+rVV10, on the lowest structures that a search on learned potentials and DFT's relaxations found. A mean or a change counts from the starting surface. RPBE, rev-vdW-DF2 and HSE06 are single points on the r²SCAN+rVV10 structures and lattice, and of those only rev-vdW-DF2 has dispersion. The cell keeps the untreated lattice, so a modified layer can be strained. Energies have no zero-point, thermal or spin–orbit terms, and none is a barrier. These values haven't been checked against measurements."}], "members": [{"member": "bare hexagonal La₂O₃(0001), at 7.5 per nm²", "r²SCAN+rVV10": 0.73, "RPBE": 0.8, "rev-vdW-DF2": 0.67, "HSE06": 0.7}, {"member": "bare α-Al₂O₃(0001), at 5.1 per nm²", "r²SCAN+rVV10": 2.55, "RPBE": 2.53, "rev-vdW-DF2": 2.37, "HSE06": 2.62}], "agreement": {"margin": 0.03, "all methods": {"on_each_member's_sign": {"agree": 2, "disagree": 0}, "on_each_pair's_order": {"agree": 1, "disagree": 0}}, "RPBE against r²SCAN+rVV10": {"on_each_member's_sign": {"agree": 2, "disagree": 0}, "on_each_pair's_order": {"agree": 1, "disagree": 0}, "mean_difference": 0.025, "mean_absolute_difference_as_percent_of_the_mean_size": 2.7, "mean_absolute_difference_in_changes_between_members_as_percent_of_their_mean_size": 4.9}, "rev-vdW-DF2 against r²SCAN+rVV10": {"on_each_member's_sign": {"agree": 2, "disagree": 0}, "on_each_pair's_order": {"agree": 1, "disagree": 0}, "mean_difference": -0.12, "mean_absolute_difference_as_percent_of_the_mean_size": 7.3, "mean_absolute_difference_in_changes_between_members_as_percent_of_their_mean_size": 6.6}, "HSE06 against r²SCAN+rVV10": {"on_each_member's_sign": {"agree": 2, "disagree": 0}, "on_each_pair's_order": {"agree": 1, "disagree": 0}, "mean_difference": 0.02, "mean_absolute_difference_as_percent_of_the_mean_size": 3.0, "mean_absolute_difference_in_changes_between_members_as_percent_of_their_mean_size": 5.5}}}]}